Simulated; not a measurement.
{"formula": "K2MgPt2O6", "space_group": "C2/m", "property": "effective masses", "method": {"name": "r²SCAN without spin–orbit coupling or phonons, as the bare bands' conductivity masses, averaged over each edge's carriers at 300 K", "program": "The DFT code and BoltzTraP2 26.3.1", "known_error": "We have no test on the edges of a gap that may lie between d levels, whose masses depend strongly on the functional."}, "notes": ["A carrier's mass is the harmonic mean over directions.", "The distance to the next band is the least at one k-point, among the states within 0.1 eV of the edge.", "Spin–orbit coupling on its heavy atoms can change the masses markedly.", "Coordinates of k are in the reciprocal axes of the conventional cell.", "The remaining notes are on the crystal's structure and ground state.", "In our tests on compounds of Rh, Ir, Pd, Pt or Au with oxygen or a halogen, the gap in r²SCAN was typically 30 to 50% narrower than HSE06's, which may itself be too wide.", "With spin–orbit coupling a gap in r²SCAN is usually too narrow, so it needn't be nearer the real one than the gap without."], "values": {"electron_mass_mₑ": 1.9, "electron_masses_by_direction_mₑ": {"at 18° from [10−1]": 1.3, "along b": 1.5, "at 9° from [101]": 6.5}, "electron_density_of_states_mass_mₑ": 3.7, "effective_density_of_conduction_states_at_300_K_per_cm3": 1.8e+20, "conduction_bottom_at": "near k = (0.7, 0, −0.27)", "distance_to_the_next_conduction_band_eV": 0.42, "hole_mass_mₑ": 2.4, "hole_masses_by_direction_mₑ": {"at 5° from a": 1.2, "along b": 2.9, "at 5° from the normal to the ab plane": 12}, "hole_density_of_states_mass_mₑ": 3.2, "effective_density_of_valence_states_at_300_K_per_cm3": 1.4e+20, "valence_top_at": "zone-boundary point k = (0, 1, 0)", "distance_to_the_next_valence_band_eV": 0.05}, "structure": {"cell": {"a": 5.352, "b": 9.354, "c": 6.301, "beta": 106.42}, "sites": [["K", "4g", 0, 0.1653, 0], ["Mg", "2c", 0, 0, 0.5], ["Pt", "4h", 0, 0.334, 0.5], ["O", "4i", 0.2845, 0, 0.3319], ["O", "8j", 0.2246, 0.1709, 0.6674]], "relaxed_in": "r²SCAN", "starting_structure": "a guess, made by putting other elements into another crystal's structure, and relaxing or resizing it with learned potentials"}, "ground_state": {"method": "r²SCAN", "program": "dft", "energy_above_hull_meV_per_atom": 0, "magnetic_order": "none"}, "run_times": {"this_property": ["r²SCAN single point with band energies, 2 runs (11 atoms, 80 k-points): 9 s (bands at 1 k-point) and 15 s (bands at 114 k-points) on 4 vCPUs (AMD EPYC).", "r²SCAN single point with band energies, 4 runs (11 atoms, 80 k-points): from 11 s to 13 s (both of those: bands at 320 k-points) on 16 vCPUs (AMD EPYC), summing to 48 s.", "BoltzTraP2, band interpolation and Boltzmann transport (11 atoms, 5 bands, 611 irreducible k-points): 8 s on 4 vCPUs (Intel Xeon).", "Together these used 15 vCPU-minutes."]}}